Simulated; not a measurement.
{"subject": "Diffusion of N as an interstitial along the coincidence interface of RuAl(110) with N-terminated TiN(111)", "series": ["Interstitials diffusing along the coincidence interface of RuAl(110) with N-terminated TiN(111), in which the moving element changes", "Diffusion of N as an interstitial along interfaces of RuAl (CsCl type), in which the liner or cap changes"], "method": "Plane-wave PAW r²SCAN, at a cutoff of 510 eV, with no spin–orbit coupling, zero-point energy, tunnelling or entropy. The periodic cell has 303 sites and one defect, 8.9 Å from its images. Its size is fixed, as are the atoms at its second interface, 12.1 Å away through the RuAl and 8.9 Å on the other side. The perfect crystal's cell has 128 sites, and meshes that are about as dense. A learned potential proposed the defect's forms and the hops between them, some of several atoms at once, from 4.5 Å into the RuAl, where heights are negative, to 1.0 Å beyond the interface. The guest wasn't tried on the sites of the TiN or inside that, where it may lie lower. An optimiser of ours then relaxed on r²SCAN's forces the forms that might be lowest, and the forms and saddles of the lowest routes, aiming at 0.03 eV/Å, on 3 k-points and with a Gaussian smearing of 0.25 eV. Those runs had no spin. Hops in which atoms pass from site to site in a ring round the cell, or that take an antisite about half its width from the rest of the defect, were left out. Each relaxed hop was traced from end to end, in steps that move no atom by more than about 1 Å, so a short one may have no points but its ends and its top. No frequencies were calculated. Each energy is a single point on 18 k-points, with a search for lower electronic states, extrapolated from a smearing of 0.15 eV. There the program solves a few k-points and interpolates to the rest, and the search's trials take a coarser mesh. The other methods are such single points on r²SCAN's deciding structures, on 18 k-points, scaled to their own volume of RuAl: PBEsol (480 eV, lengths × 0.9975) and RPBE (480 eV, lengths × 1.0131). Lengths, charges and moments are r²SCAN's. A route is a chain of hops that carries N on without end, at least partly along the named direction, and its migration barrier is its highest point over that defect's lowest form. Each migration barrier counts from the lowest state in its own cell, so where the interface binds the mover it can have a higher one than the crystal and still carry more.", "known_errors": "In random cases without a gap, a second search, twice as hard and on another potential, changed the easiest direction's value by 0.03 eV on average (2% of the mean value), and by over 0.1 eV in 4 of 32, and the other direction's by 0.02 eV on average (1% of the mean value), and by over 0.1 eV in 3 of 32. In tests, mostly of metals' grain boundaries, a new search in a cell of about twice the area changed the easiest direction's value by 0.15 eV on average (8% of the mean value), and by over 0.1 eV in 7 of 12, and the other direction's by 0.13 eV on average (6% of the mean value), and by over 0.1 eV in 3 of 11. One ordered boundary or interface at 0 K isn't a real one, which is more disordered and has many routes.", "lab_check": "This sort missed its lab check, of activation energies along wires' interfaces. Differences between liners or caps were off by 0.39 eV, or 128% of their measured size. Real liners and caps are often amorphous, and ours are crystals.", "clean_interface": {"method": "r²SCAN", "surface_cells_of_wire_and_partner": [13, 21], "angle_between_their_shortest_lattice_vectors_deg": 11.3, "wire_strain_percent": 0, "partner_principal_strains_percent": [1.7, -1.2], "wire_thickness_A": 12.1, "partner_thickness_A": 8.9, "wire_atoms_in_a_full_layer": 26, "wire_atoms_added_at_the_interface": 0, "wires_outer_layers": [{"atoms": 26, "spacing_from_the_partners_first_layer_A": 1.68}], "pairs_across_the_interface": {"Al-N": {"shortest_A": 1.88, "within_2.3_A": {"pairs_per_nm2": 9.2, "mean_A": 2.01}}, "Al-Ti": {"shortest_A": 2.77, "within_3.37_A": {"pairs_per_nm2": 12.8, "mean_A": 3.13}}, "Ru-N": {"shortest_A": 1.94, "within_2.6_A": {"pairs_per_nm2": 14.1, "mean_A": 2.15}}, "Ru-Ti": {"shortest_A": 2.65, "within_3.67_A": {"pairs_per_nm2": 20.2, "mean_A": 3.22}}}, "work_of_separation_J_m2": 2.64, "work_of_parting_one_layer_within_the_wire_J_m2": 4.56, "found_by": "learned potentials' searches over translations and the number of the wire's formula units, with the lowest forms relaxed in r²SCAN. The orientation and termination were chosen, and the interface was kept sharp."}, "in_the_perfect_crystal": [{"defect": "N as an interstitial", "searched": {"PET-MAD": {"starts": 23, "forms": 2, "paths": 15}, "r²SCAN": {"forms": 2, "paths": 1}}, "forms": [{"form": "A", "N": {"neighbours_A": {"Al": [1.83, 1.83], "Ru": [2.1, 2.1, 2.1, 2.1]}, "next_atom_beyond_those_A": 3.36, "Voronoi_volume_A3": 8.0, "Bader_charge_e": -1.76}, "over_the_lowest_form_eV": {"r²SCAN": 0.0}}, {"form": "B", "N": {"neighbours_A": {"Ru": [1.79, 1.79], "Al": [2.21, 2.21, 2.21, 2.21]}, "next_atom_beyond_those_A": 3.33, "Voronoi_volume_A3": 8.7, "Bader_charge_e": -1.59}, "over_the_lowest_form_eV": {"r²SCAN": 1.58}}], "main_hops": [{"hop": 1, "between_forms": ["A", "B"], "atoms_that_move_A": [["N", 1.49]], "N_at_the_top": {"neighbours_A": {"Ru": [1.83, 1.83], "Al": [1.97, 1.97]}, "next_atom_beyond_those_A": 2.59, "Voronoi_volume_A3": 8.9, "Bader_charge_e": -1.58}, "top_over_its_two_ends_eV": {"r²SCAN": [1.97, 0.39]}, "top_over_the_lowest_form_eV": {"r²SCAN": 1.97}}], "lowest_route_in_any_direction": {"hops_in_a_repeat": 2, "repeat_A": 2.98, "highest_hop": 1, "migration_barrier_eV": {"r²SCAN": 1.97, "PBEsol": 1.8, "RPBE": 1.64}}}], "at_the_interface": [{"defect": "N as an interstitial", "searched": {"PET-MAD": {"starts": 224, "forms": 164, "paths": 519}, "r²SCAN": {"forms": 13, "paths": 12, "further_tops_looked_at": 20}}, "forms": [{"form": "A", "N": {"height_A": -1.74, "neighbours_A": {"Al": [1.86, 1.89], "Ru": [2.06, 2.12, 2.12, 2.14]}, "next_atom_beyond_those_A": 2.81, "Voronoi_volume_A3": 8.4, "Bader_charge_e": -1.73}, "over_the_lowest_form_eV": {"r²SCAN": 0.0}}, {"form": "B", "N": {"height_A": -1.74, "neighbours_A": {"Al": [1.86, 1.87], "Ru": [2.09, 2.12, 2.13, 2.18]}, "next_atom_beyond_those_A": 2.78, "Voronoi_volume_A3": 8.5, "Bader_charge_e": -1.75}, "over_the_lowest_form_eV": {"r²SCAN": 0.21}}, {"form": "C", "N": {"height_A": -1.7, "neighbours_A": {"Al": [1.86, 1.89], "Ru": [2.04, 2.12, 2.16, 2.16]}, "next_atom_beyond_those_A": 2.81, "Voronoi_volume_A3": 8.5, "Bader_charge_e": -1.72}, "atoms_between_sites": ["Al", "N"], "over_the_lowest_form_eV": {"r²SCAN": 0.25}}, {"form": "D", "N": {"height_A": -1.83, "neighbours_A": {"Al": [1.84, 1.85], "Ru": [2.02, 2.04, 2.13, 2.15]}, "next_atom_beyond_those_A": 3.07, "Voronoi_volume_A3": 8.1, "Bader_charge_e": -1.74}, "over_the_lowest_form_eV": {"r²SCAN": 0.48}}, {"form": "E", "N": {"height_A": -1.11, "neighbours_A": {"Al": [1.81, 1.82], "Ru": [1.95, 2.06, 2.09]}, "next_atom_beyond_those_A": 2.67, "Voronoi_volume_A3": 8.6, "Bader_charge_e": -1.68}, "over_the_lowest_form_eV": {"r²SCAN": 0.49}}, {"form": "F", "N": {"height_A": -1.8, "neighbours_A": {"Al": [1.83, 1.84], "Ru": [2.07, 2.11, 2.13, 2.23]}, "next_atom_beyond_those_A": 2.82, "Voronoi_volume_A3": 8.4, "Bader_charge_e": -1.76}, "over_the_lowest_form_eV": {"r²SCAN": 0.64}}, {"form": "G", "N": {"height_A": -1.16, "neighbours_A": {"Al": [1.86, 1.88], "Ru": [1.92, 2.0, 2.04], "N": [2.42]}, "next_atom_beyond_those_A": 2.87, "Voronoi_volume_A3": 8.5, "Bader_charge_e": -1.59}, "over_the_lowest_form_eV": {"r²SCAN": 0.84}}], "main_hops": [{"hop": 1, "between_forms": ["C", "G"], "atoms_that_move_A": [["N", 1.78]], "N_at_the_top": {"height_A": -1.54, "neighbours_A": {"Al": [1.83], "Ru": [1.85]}, "next_atom_beyond_those_A": 2.06, "Voronoi_volume_A3": 9.3, "Bader_charge_e": -1.34}, "top_over_its_two_ends_eV": {"r²SCAN": [1.13, 0.53]}, "top_over_the_lowest_form_eV": {"r²SCAN": 1.38}}, {"hop": 2, "between_forms": ["G", "B"], "atoms_that_move_A": [["N", 1.91]], "N_at_the_top": {"height_A": -1.56, "neighbours_A": {"Al": [1.82], "Ru": [1.84]}, "next_atom_beyond_those_A": 2.09, "Voronoi_volume_A3": 9.3, "Bader_charge_e": -1.36}, "top_over_its_two_ends_eV": {"r²SCAN": [0.55, 1.18]}, "top_over_the_lowest_form_eV": {"r²SCAN": 1.39}}, {"hop": 3, "between_forms": ["E", "F"], "atoms_that_move_A": [["N", 1.94]], "N_at_the_top": {"height_A": -1.41, "neighbours_A": {"Al": [1.83], "Ru": [1.85, 1.97]}, "next_atom_beyond_those_A": 2.36, "Voronoi_volume_A3": 9.5, "Bader_charge_e": -1.41}, "top_over_its_two_ends_eV": {"r²SCAN": [1.23, 1.08]}, "top_over_the_lowest_form_eV": {"r²SCAN": 1.72}}, {"hop": 4, "between_forms": ["E", "D"], "atoms_that_move_A": [["N", 2.02]], "N_at_the_top": {"height_A": -1.6, "neighbours_A": {"Ru": [1.8, 1.9], "Al": [1.86, 2.12]}, "next_atom_beyond_those_A": 2.39, "Voronoi_volume_A3": 9.2, "Bader_charge_e": -1.55}, "top_over_its_two_ends_eV": {"r²SCAN": [1.44, 1.45]}, "top_over_the_lowest_form_eV": {"r²SCAN": 1.93}}], "lowest_route_along_[001]": {"hops_in_a_repeat": 6, "repeat_A": {"[001]": 2.98, "[1-10]": 8.44}, "highest_hop": 4, "migration_barrier_eV": {"r²SCAN": 1.93, "PBEsol": 1.87, "RPBE": 1.62}}, "lowest_route_along_[1-10]": {"hops_in_a_repeat": 6, "repeat_A": {"[001]": 2.98, "[1-10]": 8.44}, "highest_hop": 4, "migration_barrier_eV": {"r²SCAN": 1.93, "PBEsol": 1.87, "RPBE": 1.62}}}], "result": {"in the perfect crystal": {"migration_barrier_eV": {"r²SCAN": 1.97, "PBEsol": 1.8, "RPBE": 1.64}}, "along [001]": {"migration_barrier_eV": {"r²SCAN": 1.93, "PBEsol": 1.87, "RPBE": 1.62}}, "along [1-10]": {"migration_barrier_eV": {"r²SCAN": 1.93, "PBEsol": 1.87, "RPBE": 1.62}}, "segregation_energy_eV_negative_if_bound": {"r²SCAN": -0.19, "PBEsol": -0.25, "RPBE": -0.2}, "easiest_top_over_the_lowest_state_in_the_perfect_crystal_eV": {"r²SCAN": 1.74, "PBEsol": 1.62, "RPBE": 1.42}, "easiest_direction_less_the_perfect_crystal_eV": {"r²SCAN": -0.05, "PBEsol": 0.07, "RPBE": -0.02}, "agreement": "In PBEsol the migration barrier is higher along the interface. In r²SCAN and RPBE the difference is within 0.05 eV of zero. They span 0.12 eV, or 171% of the largest.", "with_the_segregation_energy_counted": {"about": "That difference plus the segregation energy is the change in the activation energy of the flux that this defect carries, while it's dilute and in equilibrium with the perfect crystal. A strongly bound one soon fills its sites, and then gains less. Another defect may carry more.", "easiest_direction_less_the_perfect_crystal_eV": {"r²SCAN": -0.24, "PBEsol": -0.18, "RPBE": -0.22}, "agreement": "The methods agree on the sign. In r²SCAN, PBEsol and RPBE that flux has a lower activation energy along the interface. They span 0.06 eV, or 25% of the largest."}, "log10_rates": {"about": "The common logarithm of (kT/h) exp(−E/kT), per second, with that migration barrier as E. The prefactor is assumed, and entropies and correlation are left out, so it may be off by a few powers of ten. It's for a defect that is already there.", "at_100_C": {"easiest direction": {"r²SCAN": -13.2, "PBEsol": -12.4, "RPBE": -9.0, "spread": 4.2}, "perfect crystal": {"r²SCAN": -13.7, "PBEsol": -11.4, "RPBE": -9.3, "spread": 4.4}}, "at_400_C": {"easiest direction": {"r²SCAN": -1.3, "PBEsol": -0.9, "RPBE": 1.0, "spread": 2.3}, "perfect crystal": {"r²SCAN": -1.6, "PBEsol": -0.3, "RPBE": 0.9, "spread": 2.5}}}}, "structures": {"of": "N as an interstitial, at the interface, relaxed in r²SCAN", "cell_A": [[-2.9827, 8.4365, 0.0], [-17.8964, -4.2182, 0.0], [0.0428, -0.6317, 20.9972]], "interface_at_z_A": 10.5, "symbols": "Ru Al Ru Al Ru Al Ru Al Ru Al Ru Al Ru Al Ru Al Ru Al Ru Al Ru Al Ru Al Ru Al Ti Ti Ti Ti Ti Ti Ti Ti Ti Ti Ti Ti Ti Ti Ti Ti Ti Ti Ti Ti Ti N N N N N N N N N N N N N N N N N N N N N Ru Al Ru Al Ru Al Ru Al Ru Al Ru Al Ru Al Ru Al Ru Al Ru Al Ru Al Ru Al Ru Al Ru Al Ru Al Ru Al Ru Al Ru Al Ru Al Ru Al Ru Al Ru Al Ru Al Ru Al Ru Al Ru Al Ru Al Ru Al Ru Al Ru Al Ru Al Ru Al Ru Al Ru Al Ru Al Ru Al Ru Al Ru Al Ru Al Ru Al Ru Al Ru Al Ru Al Ru Al Ru Al Ru Al Ru Al Ru Al Ru Al Ru Al Ru Al Ru Al Ru Al Ru Al Ru Al Ru Al Ru Al Ru Al Ru Al Ru Al Ru Al Ru Al Ru Al Ru Al Ru Al N N N N N N N N N N N N N N N N N N N N N Ti Ti Ti Ti Ti Ti Ti Ti Ti Ti Ti Ti Ti Ti Ti Ti Ti Ti Ti Ti Ti N N N N N N N N N N N N N N N N N N N N N Ti Ti Ti Ti Ti Ti Ti Ti Ti Ti Ti Ti Ti Ti Ti Ti Ti Ti Ti Ti Ti N N N N N N N N N N N N N N N N N N N N N N", "lowest_form_A": [[2.6, -5.1, 20.08], [4.07, -2.96, 20.23], [2.6, -0.89, 20.22], [7.05, -7.25, 20.27], [5.61, -5.18, 19.99], [7.02, -2.95, 20.13], [5.53, -0.87, 20.19], [10.07, -7.24, 20.22], [8.58, -5.18, 19.93], [9.94, -2.94, 20.15], [8.48, -0.85, 20.08], [10.05, 1.24, 20.07], [11.48, -5.02, 20.03], [12.95, -2.95, 20.23], [11.48, -0.91, 20.07], [12.98, 1.25, 20.24], [14.46, -5.02, 19.99], [15.9, -2.94, 20.19], [14.42, -0.83, 20.17], [15.91, 1.29, 20.24], [17.39, -5.05, 20.1], [18.9, -2.94, 20.0], [17.35, -0.87, 20.23], [1.04, -3.0, 20.2], [17.5, 3.38, 20.18], [4.07, -7.22, 20.16], [9.65, 1.23, 17.33], [9.64, -6.64, 17.4], [6.63, -6.01, 17.51], [14.61, 2.84, 17.38], [14.6, -4.99, 17.34], [11.64, -4.39, 17.37], [8.69, -3.79, 17.4], [5.67, -3.2, 17.34], [4.65, -8.25, 17.39], [19.56, -3.42, 17.26], [16.62, -2.8, 17.28], [13.67, -2.16, 17.41], [10.69, -1.56, 17.45], [7.67, -1.01, 17.46], [4.68, -0.43, 17.42], [3.65, -5.4, 17.45], [18.61, -0.58, 17.48], [15.66, 0.02, 17.44], [12.64, 0.64, 17.35], [2.67, -2.58, 17.34], [17.58, 2.24, 17.33], [12.95, -5.62, 18.62], [10.05, -4.92, 18.53], [7.0, -4.25, 18.61], [17.94, -3.88, 18.43], [14.98, -3.34, 18.5], [12.02, -2.62, 18.53], [9.03, -2.16, 18.51], [5.99, -1.6, 18.4], [4.98, -6.58, 18.49], [2.0, -6.07, 18.4], [16.96, -1.17, 18.32], [13.97, -0.44, 18.32], [10.95, 0.21, 18.43], [7.99, 0.69, 18.52], [8.03, -7.13, 18.57], [3.89, -3.72, 18.49], [0.98, -3.05, 18.32], [15.96, 1.76, 18.38], [12.97, 2.33, 18.62], [3.01, -0.92, 18.32], [3.0, -8.7, 18.33], [2.51, -2.35, 1.21], [4.01, -0.25, 1.31], [5.47, -6.58, 1.21], [6.97, -4.47, 1.24], [5.52, -2.38, 1.18], [7.02, -0.24, 1.24], [8.5, -6.55, 1.22], [9.95, -4.46, 1.26], [8.47, -2.38, 1.16], [9.96, -0.25, 1.2], [8.5, 1.9, 1.18], [12.97, -4.46, 1.27], [11.43, -2.38, 1.21], [12.91, -0.25, 1.27], [11.42, 1.88, 1.15], [15.92, -4.45, 1.27], [14.42, -2.35, 1.22], [15.89, -0.23, 1.34], [14.4, 1.88, 1.24], [18.85, -4.46, 1.26], [17.42, -2.32, 1.18], [18.95, -0.24, 1.26], [17.4, 1.86, 1.21], [0.98, -0.25, 1.3], [2.47, -6.58, 1.16], [4.0, -4.47, 1.24], [2.5, -0.24, 3.36], [6.97, -6.57, 3.32], [5.47, -4.46, 3.34], [6.98, -2.36, 3.32], [5.5, -0.24, 3.34], [9.99, -6.57, 3.32], [8.46, -4.46, 3.34], [9.94, -2.36, 3.33], [8.48, -0.25, 3.3], [9.98, 1.86, 3.3], [11.46, -4.46, 3.35], [12.95, -2.36, 3.34], [11.44, -0.25, 3.32], [12.92, 1.86, 3.32], [14.44, -4.46, 3.35], [15.94, -2.35, 3.34], [14.42, -0.25, 3.37], [15.92, 1.86, 3.34], [17.41, -4.46, 3.35], [18.9, -2.35, 3.33], [17.43, -0.25, 3.37], [1.01, -2.35, 3.34], [17.39, 3.98, 3.35], [3.96, -6.58, 3.32], [2.5, -4.46, 3.35], [4.0, -2.35, 3.33], [5.48, -6.58, 5.42], [6.96, -4.46, 5.45], [5.48, -2.34, 5.46], [6.99, -0.23, 5.42], [8.47, -6.57, 5.4], [9.96, -4.43, 5.43], [8.45, -2.34, 5.45], [9.96, -0.25, 5.44], [11.48, -6.57, 5.4], [12.97, -4.45, 5.46], [11.47, -2.35, 5.42], [12.94, -0.24, 5.46], [11.46, 1.87, 5.43], [15.92, -4.46, 5.47], [14.45, -2.35, 5.46], [15.94, -0.24, 5.47], [14.43, 1.86, 5.44], [18.88, -4.46, 5.46], [17.41, -2.35, 5.48], [18.9, -0.24, 5.48], [17.41, 1.86, 5.45], [1.0, -0.25, 5.45], [2.48, -6.57, 5.45], [3.99, -4.46, 5.47], [2.5, -2.36, 5.45], [4.01, -0.24, 5.45], [5.48, -4.47, 7.59], [6.94, -2.38, 7.57], [5.51, -0.26, 7.6], [9.99, -6.43, 7.35], [8.46, -4.46, 7.58], [9.99, -2.37, 7.45], [8.46, -0.25, 7.6], [9.99, 1.87, 7.49], [11.49, -4.47, 7.55], [12.99, -2.35, 7.52], [11.44, -0.25, 7.57], [12.91, 1.85, 7.52], [14.47, -4.48, 7.64], [15.93, -2.35, 7.59], [14.45, -0.22, 7.59], [15.93, 1.86, 7.54], [17.39, -4.5, 7.61], [18.87, -2.36, 7.56], [17.42, -0.22, 7.64], [1.01, -2.35, 7.55], [20.37, -4.49, 7.56], [3.97, -6.58, 7.48], [2.47, -4.45, 7.62], [3.98, -2.37, 7.56], [2.53, -0.26, 7.56], [6.99, -6.57, 7.46], [5.39, -2.38, 9.73], [7.15, -0.56, 10.07], [8.39, -6.68, 9.63], [10.01, -4.55, 9.57], [8.62, -2.41, 9.56], [10.05, -0.35, 9.63], [11.55, -6.63, 9.7], [12.96, -4.47, 9.55], [11.52, -2.42, 9.62], [12.97, -0.29, 9.56], [11.45, 1.78, 9.81], [15.88, -4.48, 9.72], [14.45, -2.33, 9.72], [15.98, -0.3, 9.64], [14.44, 1.78, 9.77], [18.84, -4.44, 9.58], [17.44, -2.39, 9.72], [18.9, -0.3, 9.68], [17.34, 1.93, 9.86], [0.98, -0.22, 9.52], [2.5, -6.6, 9.61], [3.96, -4.52, 9.57], [2.39, -2.3, 9.8], [3.92, -0.28, 9.63], [5.44, -6.59, 9.57], [6.99, -4.49, 9.61], [8.0, -7.18, 11.48], [5.0, -6.53, 11.48], [2.02, -5.85, 11.39], [12.93, -5.57, 11.15], [9.97, -4.97, 11.44], [7.03, -4.38, 11.5], [4.12, -3.73, 11.3], [18.91, 1.01, 11.19], [17.93, -3.92, 11.27], [14.96, -3.45, 11.36], [11.94, -2.79, 11.48], [8.94, -2.05, 11.49], [6.01, -1.4, 11.44], [3.03, -0.88, 11.31], [20.87, -4.53, 11.22], [16.88, -1.08, 11.29], [13.9, -0.62, 11.26], [10.93, 0.11, 11.31], [7.98, 0.63, 11.38], [15.87, 1.69, 11.27], [12.96, 2.39, 11.17], [6.34, 0.2, 12.59], [6.33, -7.63, 12.41], [3.34, -7.02, 12.38], [11.32, 1.75, 12.46], [11.3, -6.08, 12.42], [8.33, -5.47, 12.45], [5.34, -4.87, 12.46], [2.34, -4.25, 12.45], [16.27, 3.4, 12.4], [16.26, -4.46, 12.47], [13.27, -3.87, 12.44], [10.26, -3.25, 12.35], [7.32, -2.66, 12.38], [4.37, -2.05, 12.37], [1.38, -1.44, 12.29], [18.24, -2.22, 12.34], [15.22, -1.67, 12.34], [12.25, -1.07, 12.38], [9.3, -0.44, 12.55], [17.23, 0.55, 12.4], [14.28, 1.15, 12.42], [9.66, -6.59, 13.76], [6.67, -6.02, 13.75], [3.68, -5.4, 13.69], [14.6, -5.01, 13.68], [11.63, -4.41, 13.72], [8.65, -3.79, 13.75], [5.67, -3.18, 13.71], [2.68, -2.56, 13.63], [19.56, -3.37, 13.64], [16.59, -2.78, 13.65], [13.62, -2.2, 13.68], [10.64, -1.6, 13.72], [7.66, -0.99, 13.77], [4.67, -0.38, 13.74], [4.65, -8.23, 13.67], [18.58, -0.56, 13.65], [15.6, 0.01, 13.64], [12.63, 0.62, 13.65], [9.65, 1.25, 13.7], [17.59, 2.24, 13.61], [14.6, 2.82, 13.64], [8.01, 0.72, 14.96], [7.98, -7.12, 14.99], [4.99, -6.52, 14.94], [12.94, 2.31, 14.89], [12.98, -5.54, 14.91], [10.01, -4.94, 14.93], [7.0, -4.35, 14.95], [4.01, -3.73, 14.9], [3.01, -8.76, 14.82], [17.91, -3.96, 14.84], [14.93, -3.34, 14.89], [11.96, -2.72, 14.93], [8.98, -2.12, 14.96], [6.01, -1.52, 14.95], [3.02, -0.92, 14.87], [2.0, -5.93, 14.87], [16.93, -1.11, 14.86], [13.95, -0.51, 14.87], [10.99, 0.11, 14.92], [1.01, -3.1, 14.86], [15.9, 1.71, 14.87], [11.31, -6.04, 16.16], [8.32, -5.47, 16.2], [5.33, -4.89, 16.17], [16.26, -4.48, 16.1], [13.29, -3.85, 16.14], [10.32, -3.24, 16.16], [7.33, -2.67, 16.16], [4.33, -2.06, 16.11], [3.34, -7.07, 16.06], [18.25, -2.24, 16.05], [15.27, -1.64, 16.08], [12.3, -1.03, 16.12], [9.32, -0.45, 16.15], [6.35, 0.15, 16.16], [6.34, -7.65, 16.13], [2.34, -4.28, 16.1], [17.26, 0.56, 16.06], [14.28, 1.18, 16.08], [11.32, 1.78, 16.11], [1.35, -1.42, 16.05], [19.24, -5.07, 16.05], [9.97, -7.69, 8.76]], "top_of_the_easiest_route_A": [[2.6, -5.1, 20.08], [4.07, -2.96, 20.23], [2.6, -0.89, 20.22], [7.05, -7.25, 20.27], [5.61, -5.18, 19.99], [7.02, -2.95, 20.13], [5.53, -0.87, 20.19], [10.07, -7.24, 20.22], [8.58, -5.18, 19.93], [9.94, -2.94, 20.15], [8.48, -0.85, 20.08], [10.05, 1.24, 20.07], [11.48, -5.02, 20.03], [12.95, -2.95, 20.23], [11.48, -0.91, 20.07], [12.98, 1.25, 20.24], [14.46, -5.02, 19.99], [15.9, -2.94, 20.19], [14.42, -0.83, 20.17], [15.91, 1.29, 20.24], [17.39, -5.05, 20.1], [18.9, -2.94, 20.0], [17.35, -0.87, 20.23], [1.04, -3.0, 20.2], [17.5, 3.38, 20.18], [4.07, -7.22, 20.16], [9.65, 1.23, 17.33], [9.64, -6.64, 17.4], [6.63, -6.01, 17.51], [14.61, 2.84, 17.38], [14.6, -4.99, 17.34], [11.64, -4.39, 17.37], [8.69, -3.79, 17.4], [5.67, -3.2, 17.34], [4.65, -8.25, 17.39], [19.56, -3.42, 17.26], [16.62, -2.8, 17.28], [13.67, -2.16, 17.41], [10.69, -1.56, 17.45], [7.67, -1.01, 17.46], [4.68, -0.43, 17.42], [3.65, -5.4, 17.45], [18.61, -0.58, 17.48], [15.66, 0.02, 17.44], [12.64, 0.64, 17.35], [2.67, -2.58, 17.34], [17.58, 2.24, 17.33], [12.95, -5.62, 18.62], [10.05, -4.92, 18.53], [7.0, -4.25, 18.61], [17.94, -3.88, 18.43], [14.98, -3.34, 18.5], [12.02, -2.62, 18.53], [9.03, -2.16, 18.51], [5.99, -1.6, 18.4], [4.98, -6.58, 18.49], [2.0, -6.07, 18.4], [16.96, -1.17, 18.32], [13.97, -0.44, 18.32], [10.95, 0.21, 18.43], [7.99, 0.69, 18.52], [8.03, -7.13, 18.57], [3.89, -3.72, 18.49], [0.98, -3.05, 18.32], [15.96, 1.76, 18.38], [12.97, 2.33, 18.62], [3.01, -0.92, 18.32], [3.0, -8.7, 18.33], [2.5, -2.35, 1.2], [4.01, -0.24, 1.31], [5.47, -6.58, 1.21], [6.97, -4.48, 1.23], [5.51, -2.38, 1.18], [7.02, -0.24, 1.24], [8.5, -6.55, 1.22], [9.95, -4.46, 1.25], [8.47, -2.38, 1.15], [9.96, -0.25, 1.2], [8.5, 1.9, 1.18], [12.97, -4.46, 1.27], [11.43, -2.38, 1.2], [12.9, -0.24, 1.27], [11.42, 1.88, 1.15], [15.91, -4.45, 1.27], [14.42, -2.35, 1.22], [15.89, -0.23, 1.34], [14.4, 1.88, 1.24], [18.85, -4.46, 1.26], [17.42, -2.33, 1.18], [18.94, -0.23, 1.25], [17.4, 1.86, 1.21], [0.98, -0.25, 1.3], [2.46, -6.58, 1.16], [4.0, -4.47, 1.24], [2.49, -0.23, 3.36], [6.97, -6.57, 3.34], [5.48, -4.46, 3.32], [6.98, -2.36, 3.3], [5.5, -0.24, 3.34], [9.98, -6.57, 3.33], [8.47, -4.46, 3.32], [9.95, -2.35, 3.32], [8.48, -0.24, 3.3], [9.96, 1.86, 3.32], [11.46, -4.46, 3.35], [12.95, -2.35, 3.33], [11.43, -0.25, 3.32], [12.91, 1.86, 3.33], [14.43, -4.46, 3.35], [15.93, -2.35, 3.34], [14.41, -0.25, 3.37], [15.91, 1.86, 3.34], [17.4, -4.46, 3.35], [18.88, -2.35, 3.32], [17.42, -0.25, 3.36], [1.0, -2.34, 3.33], [17.39, 3.98, 3.35], [3.96, -6.57, 3.32], [2.48, -4.46, 3.32], [3.99, -2.35, 3.32], [5.46, -6.56, 5.44], [7.0, -4.47, 5.39], [5.49, -2.34, 5.43], [7.0, -0.23, 5.45], [8.48, -6.57, 5.42], [9.96, -4.45, 5.43], [8.45, -2.34, 5.41], [9.94, -0.24, 5.44], [11.46, -6.56, 5.43], [12.96, -4.46, 5.46], [11.47, -2.35, 5.41], [12.93, -0.24, 5.45], [11.44, 1.86, 5.44], [15.91, -4.46, 5.47], [14.44, -2.35, 5.46], [15.93, -0.24, 5.47], [14.42, 1.86, 5.44], [18.86, -4.47, 5.44], [17.4, -2.35, 5.47], [18.9, -0.25, 5.47], [17.4, 1.86, 5.44], [1.0, -0.25, 5.45], [2.46, -6.58, 5.43], [3.93, -4.46, 5.39], [2.49, -2.35, 5.45], [3.99, -0.24, 5.46], [5.44, -4.35, 7.44], [6.97, -2.31, 7.54], [5.52, -0.25, 7.59], [9.99, -6.57, 7.52], [8.48, -4.45, 7.55], [9.99, -2.36, 7.41], [8.46, -0.24, 7.6], [9.96, 1.86, 7.53], [11.46, -4.47, 7.54], [12.97, -2.36, 7.52], [11.45, -0.24, 7.57], [12.91, 1.86, 7.52], [14.45, -4.48, 7.64], [15.92, -2.36, 7.59], [14.44, -0.23, 7.59], [15.91, 1.84, 7.53], [17.38, -4.5, 7.61], [18.87, -2.37, 7.55], [17.42, -0.24, 7.63], [1.01, -2.38, 7.54], [20.34, -4.51, 7.54], [3.93, -6.62, 7.46], [2.5, -4.45, 7.61], [3.94, -2.3, 7.54], [2.48, -0.25, 7.61], [7.0, -6.63, 7.44], [5.4, -2.36, 9.7], [7.0, -0.27, 9.78], [8.44, -6.63, 9.61], [10.0, -4.52, 9.56], [8.64, -2.3, 9.55], [10.03, -0.23, 9.6], [11.47, -6.61, 9.68], [12.93, -4.48, 9.56], [11.49, -2.4, 9.62], [12.96, -0.29, 9.56], [11.46, 1.8, 9.81], [15.88, -4.47, 9.73], [14.44, -2.33, 9.72], [15.97, -0.33, 9.62], [14.43, 1.76, 9.77], [18.82, -4.47, 9.58], [17.46, -2.39, 9.71], [18.92, -0.31, 9.67], [17.3, 1.87, 9.85], [0.86, -0.33, 9.5], [2.53, -6.63, 9.62], [3.94, -4.51, 9.56], [2.41, -2.3, 9.81], [4.02, -0.32, 9.61], [5.41, -6.83, 9.79], [7.19, -4.19, 9.73], [8.02, -7.18, 11.48], [4.99, -6.53, 11.61], [2.04, -5.85, 11.39], [12.94, -5.55, 11.18], [9.96, -4.97, 11.43], [7.02, -4.42, 11.55], [4.21, -3.76, 11.28], [18.92, 1.0, 11.19], [17.93, -3.92, 11.27], [14.97, -3.44, 11.37], [11.95, -2.79, 11.47], [8.97, -2.06, 11.49], [6.02, -1.39, 11.4], [3.03, -0.87, 11.3], [20.86, -4.55, 11.25], [16.88, -1.09, 11.29], [13.9, -0.61, 11.26], [10.94, 0.12, 11.3], [7.99, 0.65, 11.37], [15.86, 1.69, 11.28], [12.97, 2.4, 11.18], [6.37, 0.18, 12.53], [6.38, -7.65, 12.44], [3.3, -7.04, 12.39], [11.31, 1.76, 12.46], [11.32, -6.07, 12.41], [8.36, -5.47, 12.48], [5.35, -4.86, 12.54], [2.34, -4.26, 12.46], [16.26, 3.4, 12.41], [16.26, -4.45, 12.47], [13.27, -3.86, 12.44], [10.27, -3.25, 12.36], [7.32, -2.64, 12.32], [4.37, -2.05, 12.33], [1.38, -1.44, 12.3], [18.24, -2.22, 12.34], [15.22, -1.67, 12.35], [12.25, -1.06, 12.39], [9.3, -0.43, 12.51], [17.23, 0.55, 12.39], [14.28, 1.15, 12.43], [9.67, -6.6, 13.76], [6.68, -6.03, 13.77], [3.67, -5.4, 13.72], [14.6, -5.01, 13.69], [11.64, -4.4, 13.72], [8.66, -3.79, 13.76], [5.68, -3.16, 13.71], [2.69, -2.56, 13.63], [19.56, -3.37, 13.65], [16.6, -2.78, 13.66], [13.62, -2.19, 13.68], [10.65, -1.59, 13.72], [7.67, -0.99, 13.74], [4.68, -0.39, 13.74], [4.66, -8.25, 13.69], [18.58, -0.56, 13.65], [15.6, 0.01, 13.64], [12.63, 0.62, 13.65], [9.66, 1.25, 13.7], [17.59, 2.23, 13.61], [14.6, 2.82, 13.65], [8.01, 0.72, 14.96], [7.99, -7.12, 14.99], [5.0, -6.53, 14.95], [12.94, 2.31, 14.89], [12.98, -5.54, 14.91], [10.03, -4.94, 14.94], [7.02, -4.36, 14.96], [4.01, -3.72, 14.91], [3.02, -8.77, 14.82], [17.91, -3.96, 14.84], [14.93, -3.34, 14.89], [11.97, -2.72, 14.93], [8.98, -2.12, 14.94], [6.01, -1.52, 14.93], [3.02, -0.93, 14.87], [2.0, -5.93, 14.87], [16.94, -1.11, 14.86], [13.95, -0.51, 14.87], [10.99, 0.11, 14.91], [1.01, -3.1, 14.86], [15.9, 1.71, 14.87], [11.32, -6.05, 16.16], [8.33, -5.47, 16.2], [5.33, -4.89, 16.17], [16.26, -4.48, 16.1], [13.29, -3.85, 16.15], [10.32, -3.24, 16.16], [7.34, -2.67, 16.15], [4.34, -2.05, 16.11], [3.34, -7.07, 16.07], [18.24, -2.24, 16.05], [15.28, -1.64, 16.08], [12.3, -1.03, 16.12], [9.33, -0.45, 16.14], [6.36, 0.14, 16.16], [6.35, -7.66, 16.13], [2.34, -4.28, 16.1], [17.26, 0.56, 16.06], [14.29, 1.18, 16.08], [11.32, 1.78, 16.11], [1.35, -1.43, 16.06], [19.24, -5.07, 16.05], [6.06, -5.41, 8.9]]}, "run_times": ["search for forms and paths on the learned potential PET-MAD (304 atoms): 23,463 s on 16 vCPUs (AMD EPYC).", "r²SCAN relaxations of forms, paths and saddles in the DFT code, 15 runs (304 atoms): 19 to 178 s each on one H100.", "force constants on the learned potential PET-MAD, from which DFT's optimiser starts, 10 runs (304 atoms): 109 to 498 s each on 8 vCPUs (AMD EPYC, Intel Xeon).", "search for forms and paths on the learned potential PET-MAD, 15 runs (129 to 304 atoms): 3 to 1,099 s each on 8 vCPUs (AMD EPYC, Intel Xeon).", "r²SCAN single point, with a search for lower electronic states, in the DFT code, 15 runs (129 to 304 atoms): 36 to 108 s each on one H100.", "PBEsol stresses of the perfect crystal, for its lattice, in the DFT code (2 atoms): 5 s on 16 vCPUs (AMD EPYC).", "PBEsol single point, with a search for lower electronic states, in the DFT code, 4 runs (129 to 304 atoms): 23 to 48 s each on one H100.", "RPBE stresses of the perfect crystal, for its lattice, in the DFT code (2 atoms): 5 s on 16 vCPUs (AMD EPYC).", "RPBE single point, with a search for lower electronic states, in the DFT code, 4 runs (129 to 304 atoms): 29 to 52 s each on one H100.", "PBEsol single point, with a search for lower electronic states, in the DFT code, 2 runs (128 to 303 atoms): 22 to 40 s each on one H200.", "RPBE single point, with a search for lower electronic states, in the DFT code, 2 runs (128 to 303 atoms): 21 to 39 s each on one H200.", "r²SCAN relaxations of forms, paths and saddles in the DFT code, 3 runs (129 atoms): 286 to 385 s each on 8 vCPUs (AMD EPYC, Intel Xeon).", "r²SCAN single point, with a search for lower electronic states, in the DFT code (128 atoms): 307 s on 16 vCPUs (AMD EPYC)."]}